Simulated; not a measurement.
{"formula": "Nb3SiS6", "space_group": "P6_322", "property": "plasma frequency and Fermi velocity", "method": {"name": "r²SCAN", "program": "The DFT code and BoltzTraP2 26.3.1", "known_error": "In our tests on 28 metals, its plasma frequencies missed the measured ones by 13% in the median and were mostly too high, most of all in the magnets Fe and FeSn, at 1.7 and 2.6 times the measured."}, "notes": ["BoltzTraP2 interpolated the bands from 150 irreducible k-points. The sums over the Fermi surface are at 300 K, without spin–orbit coupling. The plasma frequency is Drude's, unscreened. All electrons are taken to have one mean free path λ, which isn't calculated. Correlations that make electrons heavier are left out."], "values": {"plasma_frequency_eV": 2.63, "rms_fermi_velocity_1e5_m_per_s": 4.2, "resistivity_times_mean_free_path_1e-16_ohm_m2": 31.6, "lowest_plasma_frequency_eV": 2.05, "highest_plasma_frequency_eV": 2.88, "resistivity_times_mean_free_path_along_best_axis_1e-16_ohm_m2": 25.7, "resistivity_times_mean_free_path_along_worst_axis_1e-16_ohm_m2": 58.3}, "structure": {"cell": {"a": 5.784, "c": 12.568}, "sites": [["Nb", "2a", 0, 0, 0], ["Nb", "4f", "1/3", "2/3", 0.5054], ["Si", "2c", "1/3", "2/3", 0.25], ["S", "12i", 0.0088, 0.339, 0.3747]], "relaxed_in": "r²SCAN", "starting_structure": "a guess, made by putting other elements into another crystal's structure, and relaxing or resizing it with learned potentials"}, "ground_state": {"method": "r²SCAN", "program": "dft", "energy_above_hull_meV_per_atom": 92, "magnetic_order": "none"}, "notes_on_the_results": {"notes": ["The plasma frequency is 2.88 eV in the ab plane and 2.05 along c, with a root mean square of 2.63. On their own k-mesh, these sums have 0.27 states per eV and atom at the Fermi level.", "The resistivity times λ is 25.7 × 10⁻¹⁶ Ω m² in the ab plane and 58.3 along c, with a harmonic mean of 31.6."]}, "run_times": {"this_property": ["r²SCAN single point with band energies, 5 runs (20 atoms, 196 k-points): from 13 s (bands at 30 k-points) to 62 s (bands at 320 k-points) on 16 vCPUs (AMD EPYC), summing to 3.0 min.", "BoltzTraP2, band interpolation and Boltzmann transport, 3 runs (20 atoms, 8 bands): from 3 s (30 irreducible k-points) to 4 s (150 irreducible k-points) on 4 vCPUs (AMD EPYC), summing to 10 s.", "Together these used 48 vCPU-minutes."]}}